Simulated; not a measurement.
{"property": "how strain changes a point defect's energies", "host": "zircon-type HfSiO4", "formula": "HfSiO4", "defect": "a vacancy of Hf paired with an interstitial H", "symbol": "v_Hf–H_i", "method": "Plane-wave PAW DFT, in a supercell of 180 sites with one k-point away from Γ, Gaussian smearing of 0.01 eV and no symmetry, at 0 K and without vibrations, dispersion or spin–orbit coupling. Each charge starts from its own lowest site, structure and spin, which a search of many sites, rebonded shapes and random moves had found in r²SCAN and HSE06, without strain and with an older build. HSE06 relaxed the atoms to 0.005 eV/Å without strain, and to 0.01 at each strain of the series. DD-r²SCAN and r²SCAN each moved the atoms again, without strain. Each method has its own lattice and elastic constants, and its cutoff's middle is 510 eV in HSE06, 570 eV in DD-r²SCAN and 570 eV in r²SCAN. DD-r²SCAN is a dielectric-dependent global hybrid on r²SCAN, whose 26.9% of exact exchange is the inverse of r²SCAN's optical permittivity. Each relaxed cell was searched for lower electronic states. A strained one starts from the unstrained structure and magnetic order, so another form may come lower under strain. Dipoles come from the stress less the perfect supercell's, averaged over the defect's own symmetry. Charged formation energies have Kumagai and Oba's correction, with r²SCAN's static permittivity and its slope in the strain. Their dipoles take the band edge's own slope, in place of the program's estimated offset.", "known_error": "Against measurements, and as a share of their mean size, HSE06 missed the volumes of 12 dopants in Si, Ge, GaAs and diamond by 20% on average, the pressure shifts of 16 levels in Si, Ge, GaAs and InP by 19%, and the traceless dipoles of 6 defects in Si and diamond by 26%, with every clear sign right. Most of those levels' shifts are largely the band's own. No other host was checked, and so no oxide or nitride.", "definitions": "Strain and stress are positive in tension. The conventional cell's a lies along x and its b in the plane of x and y, and tensors are listed as xx, yy, zz, yz, xz and xy. The elastic dipole is minus the formation energy's slope in the strain, with the atoms' chemical potentials fixed. The relaxation volume is that energy's slope in the pressure, where 1 Å³ is 6.24 meV/GPa. It's the crystal's change of volume at a fixed number of sites. An atom's listed neighbours are only its nearest, and may leave out bonds that are over about a tenth longer. So these volumes and the series leave out the new site that a vacancy's atom may take elsewhere, which its formation volume and enthalpy would include. A charged defect's values depend on where its electrons go, and have the Fermi level tied to the valence band's top unless they name the conduction band. Where a strain splits either edge, dipoles and slopes take its mean, while the series takes the highest valence state and the lowest conduction one. Under biaxial strain the crystal is a film on the named plane with a free face, and under uniaxial stress a bar along the named direction with free sides, both by linear elasticity. Slopes are for the printed orientation under each equivalent plane or direction. The series takes at each sign the one that lowers the energy most, as if the defect could turn. Each charge is oriented and turned by itself, so the difference of two charges' printed slopes needn't be a level's. The values hold only for the printed form and its copies under the host's symmetry. Any form on an unlike site or along an unlike bond wasn't strained, though it can lie close in energy and have slopes of the other sign.", "notes": ["By the search it can also take the charge -5, +1 and +2, at which it wasn't strained."], "host_crystal": {"space_group": "I4_1/amd", "a_b_c_Å": {"HSE06": [6.591, 6.591, 5.958], "DD-r²SCAN": [6.552, 6.552, 5.937], "r²SCAN": [6.581, 6.581, 5.971]}, "volume_per_atom_Å3": {"HSE06": 10.78, "DD-r²SCAN": 10.62, "r²SCAN": 10.78}, "bulk_modulus_GPa": {"HSE06": 231, "DD-r²SCAN": 248, "r²SCAN": 235}, "elastic_constants_in_HSE06_GPa": {"C11": 438, "C12": 66, "C13": 155, "C33": 507, "C44": 116, "C66": 53}, "band_gap_eV": {"HSE06": 7.24, "DD-r²SCAN": 8.67, "r²SCAN": 5.99}, "gap_under_pressure_meV_per_GPa": {"HSE06": 24.6, "DD-r²SCAN": 24.3, "r²SCAN": 24.8}, "dipole_to_add_per_unit_charge_for_the_conduction_band_in_HSE06_eV": [5.8, 5.8, 5.3, 0.0, 0.0, 0.0]}, "states": [{"charge": -1, "net_spin_μB": 0, "structure_in_HSE06": {"point_group_within_0.1_Å": "1", "in_words": "One H lies between the sites, with 1 O at 0.97 Å. A site of Hf, which in the perfect crystal has 8 neighbours at a mean 2.19 Å, is empty, with 1 O at 1.88 Å, 4 O at 2.17 to 2.26 Å and 3 O at 2.43 to 2.58 Å from its middle. The host's other largest moves are O by 0.90 Å, O by 0.63 Å, O by 0.44 Å and O by 0.34 Å.", "nearest_atoms_Å": ["H -0.22 -0.62 -0.26", "O 0.16 -1.51 -0.16", "O 1.75 1.02 1.27", "O -1.06 0.52 -1.81", "O -1.92 0.59 0.65", "O 0.20 2.83 -0.07", "O 0.82 1.66 2.17", "O 1.56 0.60 -1.77", "O 0.17 -0.83 2.40", "O 4.29 0.64 0.62"]}, "Bader_charges_and_volumes_in_HSE06": "H +0.69 e and 1.7 Å³; the perfect host's Hf +2.85 e and 9.4 Å³; the perfect host's O -1.54 e and 13.1 Å³; the perfect host's Si +3.30 e and 2.8 Å³", "elastic_dipole_eV": {"HSE06": [0.5, 11.3, 13.2, -2.4, 0.8, 3.2], "DD-r²SCAN": [-1.5, 9.8, 12.2, -2.5, 1.3, 3.4], "r²SCAN": [-1.2, 9.5, 11.5, -2.6, 1.1, 3.2]}, "relaxation_volume_Å3": {"HSE06": 5.2, "DD-r²SCAN": 3.9, "r²SCAN": 4.0}, "relaxation_volume_with_the_Fermi_level_at_the_conduction_band_Å3": {"HSE06": 1.2, "DD-r²SCAN": 0.0, "r²SCAN": 0.0}, "slopes_of_the_formation_energy": {"meV_per_%_of_biaxial_strain": {"(0 0 1)": {"HSE06": -37, "DD-r²SCAN": -9, "r²SCAN": -11}}, "meV_per_%_of_strain_under_uniaxial_stress": {"[1 0 0]": {"HSE06": 39, "DD-r²SCAN": 56, "r²SCAN": 51}, "[0 1 0]": {"HSE06": -75, "DD-r²SCAN": -64, "r²SCAN": -61}}}}, {"charge": -3, "net_spin_μB": 0, "structure_in_HSE06": {"point_group_within_0.1_Å": "1", "in_words": "One H lies between the sites, with 1 O at 0.97 Å. A site of Hf, which in the perfect crystal has 8 neighbours at a mean 2.19 Å, is empty, with 4 O at 2.16 to 2.22 Å and 4 O at 2.47 to 2.52 Å from its middle.", "nearest_atoms_Å": ["H -0.58 -0.12 0.25", "O -1.53 0.08 0.16", "O 0.55 -2.05 -0.62", "O 0.50 -1.18 1.85", "O 0.56 2.30 -0.62", "O 2.77 0.12 0.13", "O -0.76 0.12 -2.35", "O 0.54 1.45 1.89", "O 1.92 0.12 -2.39"]}, "Bader_charges_and_volumes_in_HSE06": "H +0.69 e and 1.9 Å³", "elastic_dipole_eV": {"HSE06": [11.4, 12.8, 21.5, -0.2, 2.1, 0.4], "DD-r²SCAN": [10.7, 12.0, 21.2, -0.2, 2.2, 0.3], "r²SCAN": [10.3, 11.6, 20.4, -0.2, 2.1, 0.3]}, "relaxation_volume_Å3": {"HSE06": 9.8, "DD-r²SCAN": 8.8, "r²SCAN": 8.9}, "relaxation_volume_with_the_Fermi_level_at_the_conduction_band_Å3": {"HSE06": -2.0, "DD-r²SCAN": -2.9, "r²SCAN": -3.0}, "slopes_of_the_formation_energy": {"meV_per_%_of_biaxial_strain": {"(0 0 1)": {"HSE06": -110, "DD-r²SCAN": -97, "r²SCAN": -92}}, "meV_per_%_of_strain_under_uniaxial_stress": {"[1 0 0]": {"HSE06": -45, "DD-r²SCAN": -39, "r²SCAN": -37}, "[0 1 0]": {"HSE06": -60, "DD-r²SCAN": -53, "r²SCAN": -50}}}}], "levels": [{"transition": "(-1/-3)", "above_the_valence_band_eV": {"HSE06": 1.91, "DD-r²SCAN": 2.56, "r²SCAN": 0.98}, "growth_of_its_distance_from_the_valence_band_meV_per_GPa": {"HSE06": 14, "DD-r²SCAN": 15, "r²SCAN": 15}, "growth_of_its_distance_from_the_conduction_band_meV_per_GPa": {"HSE06": 10, "DD-r²SCAN": 9, "r²SCAN": 9}}], "agreement_of_the_methods": "Each of the defect's volumes and slopes has 3 methods. Of the 12 that aren't close to zero, they differ on the sign of 1 (the volume of the charge -1 at the conduction band), and their range is a median 18% of the largest size. They agree on the order of the charges' volumes.", "series_in_HSE06": {"hydrostatic_pressure": {"volume_change_%": [-1.5, 0.0, 1.5], "pressure_GPa": [3.61, 0.0, -3.33], "band_gap_eV": [7.323, 7.238, 7.152], "charge_-1": {"change_in_formation_energy_meV": [81, 0, -136], "mean_distance_from_H_to_its_1_nearest_O_Å": [0.975, 0.974, 0.973], "mean_distance_from_an_empty_site_of_Hf_to_its_neighbours_Å": [2.248, 2.271, 2.295]}, "charge_-3": {"change_in_formation_energy_meV": [191, 0, -235], "mean_distance_from_H_to_its_1_nearest_O_Å": [0.971, 0.97, 0.969], "mean_distance_from_an_empty_site_of_Hf_to_its_neighbours_Å": [2.324, 2.349, 2.374]}, "(-1/-3)_above_the_valence_band_eV": [1.961, 1.906, 1.856]}, "biaxial_strain_on_(0 0 1)": {"strain_%": [-2.0, -1.0, 0.0, 1.0, 2.0], "stress_GPa": [-9.11, -4.33, 0.0, 3.88, 7.31], "volume_change_per_unit_strain": 1.39, "band_gap_eV": [7.374, 7.32, 7.238, 7.15, 7.062], "rise_of_the_valence_top_beyond_its_mean_slope_meV": [-2, 1, 0, 5, 11], "charge_-1": {"change_in_formation_energy_meV": [-98, -10, 0, -76, -232], "mean_distance_from_H_to_its_1_nearest_O_Å": [0.975, 0.974, 0.974, 0.974, 0.973], "mean_distance_from_an_empty_site_of_Hf_to_its_neighbours_Å": [2.239, 2.256, 2.271, 2.286, 2.301]}, "charge_-3": {"change_in_formation_energy_meV": [88, 73, 0, -151, -356], "mean_distance_from_H_to_its_1_nearest_O_Å": [0.97, 0.97, 0.97, 0.97, 0.97], "mean_distance_from_an_empty_site_of_Hf_to_its_neighbours_Å": [2.31, 2.329, 2.349, 2.368, 2.387]}, "(-1/-3)_above_the_valence_band_eV": [1.999, 1.947, 1.906, 1.868, 1.844]}, "uniaxial_stress_along_[1 0 0]_unless_another_is_named": {"strain_%": [-1.0, 0.0, 1.0], "stress_GPa": [-4.05, 0.0, 3.74], "volume_change_per_unit_strain": 0.66, "band_gap_eV": [7.277, 7.238, 7.197], "charge_-1": {"direction": ["[1 0 0]", null, "[0 1 0]"], "change_in_formation_energy_meV": [-60, 0, -92], "mean_distance_from_H_to_its_1_nearest_O_Å": [0.974, 0.974, 0.973], "mean_distance_from_an_empty_site_of_Hf_to_its_neighbours_Å": [2.266, 2.271, 2.281]}, "charge_-3": {"direction": ["[1 0 0]", null, "[0 1 0]"], "change_in_formation_energy_meV": [28, 0, -80], "mean_distance_from_H_to_its_1_nearest_O_Å": [0.97, 0.97, 0.97], "mean_distance_from_an_empty_site_of_Hf_to_its_neighbours_Å": [2.34, 2.349, 2.358]}, "(-1/-3)_above_the_valence_band_eV": [1.95, 1.906, 1.912]}}, "run_times": ["HSE06 relaxation and search for lower states of the perfect supercell, in the DFT code (180 atoms): 38 s on one H200.", "HSE06 relaxation and search for lower states, in the DFT code, 2 runs (180 atoms): 41 to 43 s each on one H200.", "HSE06 relaxations and searches for lower states under strain of the perfect supercell, in the DFT code, 4 runs (180 atoms): 69 to 143 s each on one H200.", "HSE06 relaxations and searches for lower states under strain, in the DFT code, 2 runs (180 atoms): 309 to 316 s each on one H200.", "DD-r²SCAN relaxation and search for lower states of the perfect supercell, in the DFT code (180 atoms): 55 s on one H200.", "DD-r²SCAN relaxation and search for lower states, in the DFT code, 2 runs (180 atoms): 57 to 70 s each on one H200.", "r²SCAN relaxation and search for lower states of the perfect supercell, in the DFT code (180 atoms): 201 s on 16 vCPUs (AMD EPYC).", "r²SCAN relaxation and search for lower states, in the DFT code, 2 runs (180 atoms): 174 to 323 s each on 16 vCPUs (AMD EPYC)."]}